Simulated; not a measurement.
{"property": "segregation of a dopant, solute or vacancy to a planar fault", "host": "CdTe", "host_structure": "zinc-blende", "fault": "coherent twin boundary on (1 1 1)", "guest": "Na on a site of Cd, at a charge of −1", "series": ["Guests on sites of Cd at the coherent twin boundary on (1 1 1) in zinc-blende CdTe"], "definition": "A segregation energy is that of the cell with the guest at a site, less that with it at the reference, 9.0 Å from the fault's middle. A negative one means that the fault binds the guest. The twin is a rotated one, which keeps the crystal's polarity. The cell has a uniform background of opposite charge, and no free carriers. The record is for this charge alone, which needn't be the stable one. The fault is polar: in r²SCAN an electron's potential energy steps by +0.008 eV across it, as the height rises towards the cation face. So a negative guest lies 0.008 eV higher anywhere above the fault, until free carriers screen the step. Its energies are shifted to count from the crystal on the other side, with the repeated cell's own field taken out. Every method takes r²SCAN's step, so they agree more than they otherwise would.", "method": "r²SCAN, with plane waves and PAW, in a fixed periodic cell of 240 sites, in which the faults lie 19 Å apart and the guest 16.1 Å from its images. The learned potential PET-MAD, which knows no charge, relaxed 20 starts, with the guest or its neighbours pushed off each site. r²SCAN relaxed every atom, from each ideal site, shaken and without symmetry. The plane waves faded out smoothly about a cutoff of 390 eV, with Gaussian smearing of 0.01 eV, and energies are taken to zero width. The k-mesh was 2×2×1, shifted off Γ. The DFT code's search for lower electronic states ran on each final structure, and included magnetic ones. HSE06 and PBEsol repeated the main sites as single points on r²SCAN's structures, at 300 and 300 eV. The structures were scaled by 0.990 for PBEsol, which brings the pure host to that functional's own volume. There is no spin–orbit coupling, and no vibration or temperature. Neighbours are listed out to 3.46 Å, or to 1.22 times the nearest one's distance if that is more.", "known_errors": "No segregation energy has been checked against a measurement. Wider or longer cells moved ten guests' energies by 0.003 eV (3%) on average, and at most by 0.019. A search with about three times the starts, and harder shakes, changed one of 32 cases drawn at random by over 0.01 eV: an interstitial H, by 0.08. None of those guests had a lone pair.", "segregation_energy_on_the_site_nearest_the_fault's_middle_eV": {"r2SCAN": -0.01, "HSE06": -0.009, "PBEsol": -0.013}, "agreement": "A method is within 0.01 of zero, so the sign is unsure. They span 0.004, or 38% of their mean size.", "sites": [{"height_ang": -1.42, "segregation_energy_eV": {"r2SCAN": -0.01, "HSE06": -0.009, "PBEsol": -0.013}, "r2SCAN": {"without_the_guest": {"stacking": "hexagonal", "neighbours_ang": "4 Te at 2.842", "bader_charge_e": 0.62}, "neighbours_ang": "4 Te at 2.953", "move_off_the_site_ang": 0.04, "bader_charge_e": 0.82, "gap_on_a_mesh_that_misses_the_band_edges_eV": 1.59}}, {"height_ang": 2.37, "segregation_energy_eV": {"r2SCAN": 0.002, "HSE06": 0.001, "PBEsol": 0.001}, "r2SCAN": {"without_the_guest": {"stacking": "cubic", "neighbours_ang": "4 Te at 2.840", "bader_charge_e": 0.62}, "neighbours_ang": "3 Te at 2.953, 1 Te at 2.959", "move_off_the_site_ang": 0.0, "bader_charge_e": 0.82, "gap_on_a_mesh_that_misses_the_band_edges_eV": 1.59}}, {"height_ang": -5.21, "segregation_energy_eV": {"r2SCAN": 0.0}, "r2SCAN": {"without_the_guest": {"stacking": "cubic", "neighbours_ang": "4 Te at 2.840", "bader_charge_e": 0.62}, "neighbours_ang": "4 Te at 2.949", "move_off_the_site_ang": 0.02, "bader_charge_e": 0.82, "gap_on_a_mesh_that_misses_the_band_edges_eV": 1.6}}, {"height_ang": 6.16, "segregation_energy_eV": {"r2SCAN": 0.007}, "r2SCAN": {"without_the_guest": {"stacking": "cubic", "neighbours_ang": "4 Te at 2.840", "bader_charge_e": 0.62}, "neighbours_ang": "4 Te at 2.950", "move_off_the_site_ang": 0.03, "bader_charge_e": 0.82, "gap_on_a_mesh_that_misses_the_band_edges_eV": 1.6}}, {"height_ang": -9.0, "role": "the reference", "stands_at_eV": 0.0, "r2SCAN": {"without_the_guest": {"stacking": "cubic", "neighbours_ang": "4 Te at 2.840", "bader_charge_e": 0.62}, "neighbours_ang": "4 Te at 2.951", "move_off_the_site_ang": 0.03, "bader_charge_e": 0.82, "gap_on_a_mesh_that_misses_the_band_edges_eV": 1.6}}], "clean_fault_r2SCAN": {"energy_mJ_per_m2": 4.6, "expansion_along_the_normal_ang": 0.01, "volume_for_each_site_ang3": 35.27}, "perfect_crystal_r2SCAN": {"space_group": "F-43m (216)", "unstrained_cell_to_which_the_indices_refer": {"a_ang": 6.558, "b_ang": 6.558, "c_ang": 6.558, "alpha": 90.0, "beta": 90.0, "gamma": 90.0}, "bulk_modulus_at_fixed_shape_and_sites_GPa": 40, "unstrained_gap_eV": 1.17}, "structures_r2SCAN": {"about": "The atoms are those nearest the guest, in Å from it, with z along the fault's normal.", "cell_ang": [[13.911, -8.031, 0.0], [0.0, 16.063, 0.0], [0.0, 0.0, 37.88]], "at_a_height_of_-1.42_ang": ["Na 0.000 0.000 0.000", "Te 2.396 1.385 -1.030", "Te -0.003 0.000 2.953", "Te -0.003 -2.768 -1.030", "Te -2.399 1.384 -1.028", "Cd 2.301 1.330 3.792", "Cd -0.003 -2.661 3.792", "Cd -2.306 1.330 3.791", "Cd 2.282 -4.042 -0.066", "Cd 4.642 0.044 -0.066", "Cd 2.357 4.001 -0.066", "Cd -2.287 -4.044 -0.065", "Cd -2.363 4.000 -0.066", "Cd -4.647 0.044 -0.067", "Cd 2.352 1.362 -3.816", "Cd -0.004 -2.719 -3.816", "Cd -2.359 1.361 -3.814"], "at_the_reference": ["Na 0.000 0.000 0.000", "Te 2.400 1.383 -1.012", "Te -2.401 1.383 -1.012", "Te 0.000 -0.003 2.951", "Te -0.001 -2.772 -1.011", "Cd -0.001 2.654 3.794", "Cd -2.302 -1.332 3.794", "Cd 2.301 -1.332 3.795", "Cd 2.355 4.000 -0.053", "Cd 4.644 0.035 -0.053", "Cd -2.357 4.001 -0.054", "Cd 2.287 -4.043 -0.053", "Cd -4.646 0.035 -0.054", "Cd -2.290 -4.044 -0.053", "Cd 2.356 1.358 -3.799", "Cd -2.357 1.357 -3.798", "Cd -0.001 -2.724 -3.798"]}, "run_times": ["r²SCAN relaxation of the perfect crystal, in the DFT code (2 atoms): 9 s on 8 vCPUs (AMD EPYC).", "r²SCAN relaxation of a fault, with single points of it and of the perfect crystal, in the DFT code, 2 runs (20 to 36 atoms): 92 to 257 s each on 16 vCPUs (AMD EPYC).", "a search of a guest's sites and forms on the learned potential PET-MAD (240 atoms): 82 s on 16 vCPUs (AMD EPYC).", "r²SCAN runs of the wide cell without a guest, in the DFT code, 2 runs (240 atoms): 141 to 356 s each on 16 vCPUs (AMD EPYC, AMD EPYC 9755).", "r²SCAN relaxation and single point of a guest at one site, in the DFT code, 5 runs (240 atoms): 33 to 37 s each on one H100.", "HSE06 single points on r²SCAN's structures, in the DFT code (240 atoms): 159 s on one H100.", "PBEsol search for the perfect crystal's volume, in the DFT code (2 atoms): 4 s on 8 vCPUs (AMD EPYC).", "PBEsol single points on r²SCAN's structures, in the DFT code, 3 runs (240 atoms): 342 to 474 s each on 16 vCPUs (AMD EPYC, Intel Xeon)."]}